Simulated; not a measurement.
{"formula": "Bi2(CO3)3", "space_group": "I2_13", "property": "Pockels effect", "method": {"name": "r²SCAN perturbation theory for χ⁽²⁾, the Raman tensors, the Born charges and the vibrations at Γ, in a clamped cell at 0 K and at low optical frequency", "program": "The DFT code, with our own scripts for combining those by Veithen, Gonze and Ghosez's formula", "known_error": "The error of these figures isn't known, since our tests against measurement counted no such run."}, "notes": ["A direction in square brackets is a lattice vector's.", "The values leave out spin–orbit coupling.", "The remaining notes are on the crystal's structure and ground state.", "With spin–orbit coupling a gap in r²SCAN is usually too narrow, so it needn't be nearer the real one than the gap without."], "structure": {"cell": {"a": 9.42}, "sites": [["Bi", "8a", 0.0311, 0.0311, 0.0311], ["C", "12b", 0.3332, 0, 0.25], ["O", "12b", 0.4684, 0, 0.25], ["O", "24c", 0.0006, 0.1307, 0.2668]], "relaxed_in": "r²SCAN", "starting_structure": "a guess, made by putting other elements into another crystal's structure, and relaxing or resizing it with learned potentials"}, "values": {"largest_r_pm_per_V": null, "largest_n3r_pm_per_V": null, "largest_n3r_over_the_permittivity_along_the_field_pm_per_V": null}, "ground_state": {"method": "r²SCAN", "program": "dft", "energy_above_hull_meV_per_atom": 0, "magnetic_order": "none"}, "notes_on_the_results": {"notes": ["This run failed a check, so its figures are only in these notes, as calculated, and aren't given as values. The clamped permittivity, which follows the same vibrations, rests on a polar vibration so soft, at 43 cm⁻¹, that a small error in the forces would change it by more than a fifth. That vibration's kinetic energy is 48% O and 46% Bi. The polar vibrations' springs are so weak, above all that of the one at 43 cm⁻¹, that an error of 0.06 eV/Å² in the force constants could change the result by more than a quarter.", "The electrons' response keeps r²SCAN's own gap, which is about 4.4 eV on its k-mesh, though a mesh can miss the band edges. The cell is clamped, as above its acoustic resonances, so the part that a piezoelectric strain adds is left out.", "r in pm/V, with its electrons' and its ions' parts in brackets, and x, y and z along a, b and c: r₄₁ = −19.1 (−0.60, −18.5), and symmetry gives the rest.", "The largest coefficient for any polarisation of the light and direction of the field is 22.1 pm/V, for light polarised along [111] and a field along [111]. The clamped permittivity along that field is 94.4.", "Of that coefficient, taken as positive, the electrons give +0.70 pm/V and the ions +21.4. The ions' largest parts come from the vibrations at 43 cm⁻¹ (+26.3 pm/V, with its kinetic energy 48% on O and 46% on Bi) and 49 cm⁻¹ (−7.47 pm/V, with 58% on Bi and 37% on O). An assumed error of 0.06 eV/Å² in the force constants could change the largest r by about 10.9 pm/V.", "The electrons' refractive index n at low frequency is 1.832. A field E changes the refractive index n by −n³rE/2.", "The product n³r reaches 136 pm/V, for about the same light and field as r.", "The ratio of n³r to the clamped permittivity along the field reaches 1.44 pm/V, for about the same light and field as r.", "The remaining notes are on the crystal's structure and ground state.", "Without spin–orbit coupling, a wide gap in r²SCAN of an oxide of Bi is typically within about 10% of the measured edge of absorption."]}, "run_times": {"this_property": ["r²SCAN DFPT Raman tensors and χ⁽²⁾ with their ground state (28 atoms, 2×2×2 k-mesh, 4×4×4 k-mesh for the density and further k-points of its own for the field's response): 1.7 min on 16 vCPUs (Intel Xeon).", "r²SCAN DFPT Γ-point phonons, permittivity and Born charges with their ground state (28 atoms, 3×3×3 k-mesh, further k-points of its own for the field's response): 66 s on 16 vCPUs (AMD EPYC).", "Together these used 45 vCPU-minutes."]}}